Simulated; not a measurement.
{"title": "Ordered monolayers of R–PO(OH)₂ (R = benzyl) on bare α-Al₂O₃(0001)", "method": "Plane-wave PAW DFT in VASP 6.6.1, at 0 K with no vibrations. rev-vdW-DF2 relaxed the structures, and r²SCAN+rVV10, optB88-vdW and BEEF-vdW are single points on those. The three vdW-DFs use VASP's recommended PAW datasets at 500 eV, and r²SCAN+rVV10 harder ones at 600 eV. The single points have real-space projectors, a dipole correction and on a metal a finer mesh of k-points than the relaxations. Smearing is Gaussian, of 0.15 eV on a metal and otherwise 0.03, and energies are extrapolated to none. At each density, rigid molecules with extended chains were packed from random starts, the learned potential PET-MAD-S with D3 relaxed and varied the best of those, and DFT relaxed the lowest few. The free molecule is the lowest of up to four conformers, with its chain extended. A second search on the potential began from the lowest arrangements of the heads and their protons that it had found with ethyl tails.", "known_errors": "This kind of calculation missed our marks against measured monolayers, each of which was compared at its measured density, or else at the one with the lowest energy per molecule. For 33 layers the change of work function was off by 0.5 to 0.6 eV (69 to 87%, by the functional), mostly too negative, which is about as poor as guessing one value. Only 8 of those were measured from a clean face, and there rev-vdW-DF2 was off by 0.4 eV (56%). The tilts of 22 were off by 23° (109%), mostly too large. The thicknesses of 13 were off by 18%, and the densities of 18 by 19%, both mostly too small. The energies are unchecked. A second, harder search of 55 random layers found a packing over 0.1 eV lower for 3 of them, by up to 0.3 eV (16%). It moved their changes of work function, which depend strongly on the packing, by about 0.14 eV (12%) on average, and by up to 1.6 eV. Finer k-points moved 16 layers' energies by at most 0.02 eV (0.3% on average). The layer is a perfect crystal with at most three molecules in its cell, on a flat face. So small a cell can space the heads unevenly, which overstates a layer's crowding. A real layer has disordered chains, domains and pinholes, and may rebuild the face, as thiolates do on Cu, Ag and Au by binding adatoms. The search started from the stated form of the head, with acidic protons free to move, so another form may be lower. No barrier to forming the layer, or to its falling apart, was calculated. The energies leave out the entropy that a gas loses on binding, and any solvent, so they don't by themselves say which density forms. ", "face": {"name": "bare α-Al₂O₃(0001)", "made": "The slab was cut from the bulk crystal, with 4 Al–O₃–Al layers, of which the lowest is held. Its back is bare and relaxed. It keeps the lattice constants of r²SCAN+rVV10, and was relaxed again in each layer's own cell."}, "molecule": {"formula": "C₇H₉O₃P", "smiles": "OP(=O)(O)Cc1ccccc1", "R": "benzyl"}, "equation": "R–PO(OH)₂ → RPO₃H* + H*", "notation": "* marks what is on the face, and a negative energy is downhill from the clean face and the gas. The H* is on one of the face's anions. A tilt is from the face's normal, and the thickness runs from the clean face's highest atom to each molecule's highest, both other than H, and is averaged over the cell's molecules. The change of work function is that of the vacuum level over the face, against that under the slab. It leaves out band bending.", "layers": [{"molecules_per_nm²": 5.11, "area_per_molecule_Å²": 19.6, "molecules_in_the_cell": 2, "k_points": "2×4", "energy_of_the_equation_per_molecule_eV": {"rev-vdW-DF2": -3.42, "r²SCAN+rVV10": -3.73, "optB88-vdW": -3.78, "BEEF-vdW": -2.56}, "energy_per_area_in_rev-vdW-DF2_eV_per_nm²": -17.5, "change_of_work_function_eV": {"rev-vdW-DF2": -0.8, "r²SCAN+rVV10": -0.68, "optB88-vdW": -0.79, "BEEF-vdW": -0.66}, "tilt_of_each_tail_degrees": [49, 34], "thickness_Å": 7.9, "each_molecule's_bonds_to_the_face_Å": ["O–Al 1.76, O–Al 1.89, O–Al 1.94", "O–Al 1.77, O–Al 1.79, O–Al 2.00"], "packings_relaxed_with_the_potential": 480, "DFT's_other_packings_above_it_eV_per_molecule": [0.06, 0.1, 0.32], "doubts": ["Some of these results are doubtful; see the notes after them."], "notes_on_the_results": {"doubts": ["Protons moved as it relaxed. In each cell the molecules have given 4 to the face, where by the equation they give 2. The values are of the relaxed structure.", "The molecules have pulled 1 Al a cell out of the face, so they may go on to etch it."]}}, {"molecules_per_nm²": 3.41, "area_per_molecule_Å²": 29.3, "molecules_in_the_cell": 2, "k_points": "2×4", "energy_of_the_equation_per_molecule_eV": {"rev-vdW-DF2": -4.01, "r²SCAN+rVV10": -4.25, "optB88-vdW": -4.35, "BEEF-vdW": -3.56}, "energy_per_area_in_rev-vdW-DF2_eV_per_nm²": -13.7, "change_of_work_function_eV": {"rev-vdW-DF2": -0.26, "r²SCAN+rVV10": -0.17, "optB88-vdW": -0.25, "BEEF-vdW": -0.16}, "tilt_of_each_tail_degrees": [78, 51], "thickness_Å": 7.1, "each_molecule's_bonds_to_the_face_Å": ["O–Al 1.77", "O–Al 1.79, O–Al 1.82, O–Al 1.84"], "packings_relaxed_with_the_potential": 480, "DFT's_other_packings_above_it_eV_per_molecule": [0.07, 0.11, 0.22], "notes_on_the_results": {"doubts": ["Protons moved as it relaxed. In each cell the molecules have given 3 to the face, where by the equation they give 2. The values are of the relaxed structure.", "One of the face's Al has moved by 1.9 Å under the layer, and the values include that change of the face."]}}, {"molecules_per_nm²": 2.56, "area_per_molecule_Å²": 39.1, "molecules_in_the_cell": 1, "k_points": "2×4", "energy_of_the_equation_per_molecule_eV": {"rev-vdW-DF2": -4.71, "r²SCAN+rVV10": -5.01, "optB88-vdW": -5.0, "BEEF-vdW": -4.3}, "energy_per_area_in_rev-vdW-DF2_eV_per_nm²": -12.0, "change_of_work_function_eV": {"rev-vdW-DF2": -0.18, "r²SCAN+rVV10": -0.1, "optB88-vdW": -0.18, "BEEF-vdW": -0.1}, "tilt_of_each_tail_degrees": [61], "thickness_Å": 7.2, "each_molecule's_bonds_to_the_face_Å": ["O–Al 1.79, O–Al 1.81, O–Al 1.85"], "packings_relaxed_with_the_potential": 240, "notes_on_the_results": {"doubts": ["Protons moved as it relaxed. In each cell the molecules have given 2 to the face, where by the equation they give 1. The values are of the relaxed structure.", "One of the face's Al has moved by 2.0 Å under the layer, and the values include that change of the face."]}}], "between_the_densities": {"molecules_per_nm²_with_the_lowest_energy_per_molecule": {"rev-vdW-DF2": 2.56, "r²SCAN+rVV10": 2.56, "optB88-vdW": 2.56, "BEEF-vdW": 2.56}, "one_density_is_within_0.05_eV_of_the_lowest_in_every_method": true, "energy_of_each_added_molecule_eV": {"from 2.56 to 3.41 per nm²": {"rev-vdW-DF2": -1.9, "r²SCAN+rVV10": -2.0, "optB88-vdW": -2.4, "BEEF-vdW": -1.3}, "from 3.41 to 5.11 per nm²": {"rev-vdW-DF2": -2.2, "r²SCAN+rVV10": -2.7, "optB88-vdW": -2.6, "BEEF-vdW": -0.5}}, "note": "An added molecule's energy is a small difference between two layers, which magnifies their errors several times."}, "structure_of_one_layer": {"molecules_per_nm²": 5.11, "cell_Å": [[2.695, 7.779, 0.0], [-4.491, 1.556, 0.0], [0.0, 0.0, 36.0]], "atoms_Å": ["Al -4.49 1.56 1.00 held", "O -1.57 0.59 1.14 held", "O -0.62 3.01 1.14 held", "O -3.19 2.62 1.14 held", "Al -3.59 4.15 2.00 held", "Al -1.79 2.08 2.30", "O 0.62 4.04 3.31", "O -0.22 1.62 3.29", "O -2.19 3.67 3.30", "Al 0.00 -0.00 4.17", "Al 0.91 2.62 4.64", "O -0.63 3.21 5.51", "O -3.40 2.55 5.50", "O 1.32 8.27 5.50", "Al -1.83 2.08 6.35", "Al -0.01 -0.02 6.76", "O -2.04 3.56 7.74", "O -2.92 1.14 7.53", "O -0.34 1.57 7.79", "Al 0.97 2.72 8.80", "Al -0.90 4.67 1.00 held", "O -2.47 5.26 1.14 held", "O -1.52 7.68 1.14 held", "O 0.40 5.74 1.14 held", "Al 0.00 7.26 2.00 held", "Al -2.69 6.74 2.30", "O -0.28 8.71 3.30", "O -1.11 6.29 3.30", "O 1.40 6.78 3.29", "Al -0.90 4.67 4.19", "Al -0.00 7.24 4.65", "O -1.53 7.88 5.49", "O 0.24 5.61 5.51", "O -2.25 5.13 5.52", "Al 1.81 5.16 6.52", "Al -0.80 4.67 6.78", "O 1.60 6.67 7.71", "O 0.69 4.15 7.69", "O -1.20 6.24 7.63", "Al 1.32 6.69 9.42", "O -2.18 5.12 9.90", "P -0.86 4.63 10.55", "O -0.42 3.28 9.94", "O 0.22 5.72 10.38", "C -1.03 4.30 12.32", "C -1.56 5.34 13.29", "C -2.28 6.46 12.86", "C -2.84 7.34 13.79", "C -2.72 7.12 15.16", "C -1.98 6.02 15.60", "C -1.40 5.15 14.68", "H -2.82 0.16 7.56", "H -0.02 3.98 12.63", "H -1.67 3.41 12.37", "H -2.41 6.64 11.80", "H -3.38 8.20 13.42", "H -3.17 7.81 15.87", "H -1.85 5.83 16.67", "H -0.82 4.32 15.06", "O 0.85 8.37 9.80", "P -0.38 9.06 10.48", "O -0.58 10.50 10.05", "O -1.62 8.17 10.27", "C 0.13 8.80 12.21", "C -0.43 9.47 13.43", "C -1.18 10.64 13.38", "C -1.65 11.23 14.55", "C -1.34 10.68 15.80", "C -0.56 9.53 15.86", "C -0.13 8.92 14.68", "H -1.54 6.09 8.55", "H 1.22 8.94 12.19", "H -0.01 7.71 12.29", "H -1.38 11.11 12.41", "H -2.27 12.11 14.49", "H -1.71 11.16 16.71", "H -0.31 9.08 16.83", "H 0.45 8.00 14.74", "H -0.95 1.27 8.54", "H -1.52 3.22 8.51"]}, "run_times": ["rev-vdW-DF2 relaxation of a molecule in VASP, with the learned potential PET-MAD-S choosing the steps, 4 runs (20 atoms): 367 to 584 s each on 32 vCPUs (AMD EPYC).", "single points of a molecule in VASP, in rev-vdW-DF2, optB88-vdW, BEEF-vdW (20 atoms): 721 s on 32 vCPUs (AMD EPYC).", "single points of a molecule in VASP, in r²SCAN+rVV10 (20 atoms): 303 s on 32 vCPUs (AMD EPYC).", "search over packings with the learned potential PET-MAD-S and D3, 54 runs (66 to 100 atoms): 558 to 1,554 s each on 32 vCPUs (AMD EPYC, Intel Xeon).", "rev-vdW-DF2 relaxation in VASP, with the learned potential PET-MAD-S choosing the steps, 11 runs (60 to 100 atoms): 478 to 3,526 s each on 32 vCPUs (AMD EPYC, Intel Xeon).", "rev-vdW-DF2 relaxation in VASP, with the learned potential PET-MAD-S choosing the steps, 3 runs (40 atoms): 497 to 2,341 s each on 16 vCPUs (AMD EPYC, Intel Xeon).", "single points in VASP, in rev-vdW-DF2, optB88-vdW, BEEF-vdW, 4 runs (60 to 100 atoms): 651 to 871 s each on 32 vCPUs (AMD EPYC, Intel Xeon).", "single points in VASP, in r²SCAN+rVV10, 5 runs (40 to 100 atoms): 529 to 922 s each on 32 vCPUs (AMD EPYC, Intel Xeon).", "single points in VASP, in rev-vdW-DF2, with spin, 3 runs (60 to 100 atoms): 426 to 751 s each on 32 vCPUs (AMD EPYC).", "single points in VASP, in rev-vdW-DF2, optB88-vdW, BEEF-vdW (40 atoms): 741 s on 16 vCPUs (AMD EPYC).", "search over packings with the learned potential PET-MAD-S and D3, 27 runs (53 to 60 atoms): 183 to 494 s each on 16 vCPUs (AMD EPYC, Intel Xeon)."]}